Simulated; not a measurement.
{"series": "Adsorption of Cl2 on Ge(100)", "what_changes": "how the surface is ended", "about": "These values are gathered from the members' own records, and the series may have further members that aren't given here. A pair of members is compared in the methods that have both. The methods disagree on it if two put it in opposite orders, each by more than any stated margin, and it's otherwise too close to tell if one is within that margin. Signs are counted likewise. A percentage is null where the mean size is within the margin. Agreement between methods doesn't show that they're right.", "quantities": [{"quantity": "adsorption energy, in eV", "methods_and_checks": ["Plane-wave PAW DFT, with one adsorbate in a periodic slab's cell. A learned potential proposed the poses, r²SCAN+rVV10 relaxed the best, and the other functionals took its lowest structure, which they relaxed again on metals and left as it was elsewhere, so another form may be lower in them. Each value is for the lowest structure found in which the adsorbate stays whole, counted from the clean slab and the free adsorbate, and is negative for binding. A member that reacted in every start, or in effect in its lowest structure, is missing. Reactions weren't searched for and no barrier was calculated, so a member with no remark on a lower product may be only metastable too. Members can also differ in their cell, as each one's coverage shows, and unlike surfaces in their slab's thickness and in how fully they're ended."], "members": [{"member": "Ge(100)-(2×1), with one Cl on each dimer atom", "note": "0.8 per nm²; no bond to the surface; the search also met a lower product of a reaction, at -1.74 eV in r²SCAN+rVV10; its class is unchecked against measurements", "r²SCAN+rVV10": -0.19, "rev-vdW-DF2": -0.17, "RPBE-D3": -0.13, "HSE06-D3": -0.2, "ωB97M-V": -0.18}, {"member": "Ge(100)-(2×1), with one H on each dimer atom", "note": "0.8 per nm²; Cl partly bonded to the surface's H at 1.96 Å; the search also met a lower product of a reaction, at -3.14 eV in r²SCAN+rVV10; its class is unchecked against measurements", "r²SCAN+rVV10": -0.31, "rev-vdW-DF2": -0.34, "RPBE-D3": -0.29, "HSE06-D3": -0.3, "ωB97M-V": -0.08}, {"member": "Ge(100)-(2×1), with one OH and one H on each dimer, and every OH on the same side of the row", "note": "0.8 per nm²; Cl partly bonded to the surface's O at 2.37 Å, hydrogen-bonded; the search also met a lower product of a reaction, at -3.22 eV in r²SCAN+rVV10; its class is unchecked against measurements", "r²SCAN+rVV10": -0.48, "rev-vdW-DF2": -0.47, "RPBE-D3": -0.4, "HSE06-D3": -0.37, "ωB97M-V": -0.29}], "agreement": {"margin": 0.05, "all methods": {"on_each_member's_sign": {"agree": 3, "disagree": 0}, "on_each_pair's_order": {"agree": 2, "disagree": 1}}, "rev-vdW-DF2 against r²SCAN+rVV10": {"on_each_member's_sign": {"agree": 3, "disagree": 0}, "on_each_pair's_order": {"agree": 3, "disagree": 0}, "mean_difference": 0.0, "mean_absolute_difference_as_percent_of_the_mean_size": 6.1, "mean_absolute_difference_in_changes_between_members_as_percent_of_their_mean_size": 17.2}, "RPBE-D3 against r²SCAN+rVV10": {"on_each_member's_sign": {"agree": 3, "disagree": 0}, "on_each_pair's_order": {"agree": 3, "disagree": 0}, "mean_difference": 0.0533, "mean_absolute_difference_as_percent_of_the_mean_size": 16.3, "mean_absolute_difference_in_changes_between_members_as_percent_of_their_mean_size": 20.7}, "HSE06-D3 against r²SCAN+rVV10": {"on_each_member's_sign": {"agree": 3, "disagree": 0}, "on_each_pair's_order": {"agree": 3, "disagree": 0}, "mean_difference": 0.0367, "mean_absolute_difference_as_percent_of_the_mean_size": 13.3, "mean_absolute_difference_in_changes_between_members_as_percent_of_their_mean_size": 41.4}, "ωB97M-V against r²SCAN+rVV10": {"on_each_member's_sign": {"agree": 3, "disagree": 0}, "on_each_pair's_order": {"agree": 2, "disagree": 1}, "mean_difference": 0.143, "mean_absolute_difference_as_percent_of_the_mean_size": 43.9, "mean_absolute_difference_in_changes_between_members_as_percent_of_their_mean_size": 75.9}}}]}